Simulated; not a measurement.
{"series": "Thermal ALD from MoCl4 and O2 and then H2", "what_changes": "the film or its face", "about": "These values are gathered from the members' own records, and the series may have further members that aren't given here. A pair of members is compared in the methods that have both. The methods disagree on it if two put it in opposite orders, each by more than any stated margin, and it's otherwise too close to tell if one is within that margin. Signs are counted likewise. A percentage is null where the mean size is within the margin. Agreement between methods doesn't show that they're right.", "quantities": [{"quantity": "the width of the film's window of self-limited growth up to 400 °C, in K (25 for each temperature in it)", "methods_and_checks": ["Our own mean-field simulations of thermal ALD on one face of the film, every 25 °C from 50 to 650 °C, with rate constants from plane-wave DFT: rev-vdW-DF2's structures and vibrations, and each functional's single points. Doses are 10 Pa of the precursor for 2 s and 100 Pa of each co-reactant for 10 s. optB88-vdW is close kin to rev-vdW-DF2, and RPBE has no dispersion, which can give a molecule a false barrier to landing. The model has only the film's own surface and buries free carbon only where a quantity says so, so it can miss the decomposition that ends a real window. It assumes that by-products never return, so that an uphill cycle can run, that a dose of Si or B limits itself, and that just one layer of a compound film can react in a cycle, and mixes freely. It also assumes that H and a co-reactant's own species don't crowd the precursor's, though in DFT's layers they do. Many windows rest on that, so a note gives rev-vdW-DF2's value with shared crowding where it differs. Each cycle has its own list of steps, whose choice can change a carbon-bearing precursor's growth hundreds of times, and decide whether there is any. A full layer can jam, since a step's products need their whole size in it, which can give a false lack of growth. Growth can be very sensitive to those sizes: making one residue 7% smaller cut one cycle's a hundredfold, and giving fragments that differ only in H their own sizes, in place of one, moved some onsets by over 200 K, in several functionals alike. Growth counts as the film's where it's near its composition, the precursor doesn't go on depositing with its residues, and no one foreign solid stays favoured, with over one atom a nm² of its foreign elements on the face, through all the doses (in unlimited growth, the precursor's) of the last cycle, or of most of the last ones where they swing. One usually is after some dose, so a real film may be impure. Growth doesn't count as self-limited where a longer dose of the precursor, or of a co-reactant with Al or Zn, was found to raise the deposit steeply, to several layers. All four functionals put every checked deposition from a halide, a carbonyl or RuO4 too far uphill, by about half of its enthalpy's mean size, so a lack of growth, or etching, may be false even where they agree. This model missed our pass mark against published processes (70% of each outcome right, and temperatures within 50 K, better than guessing their median and 75% in order). So did an earlier version, whose cases guided its changes. It ran at its own doses, on flat faces, and is fitted to no case, but wasn't built blind to any. Growth counted, self-limited or not, at any temperature that the paper tried, unless one foreign solid stayed favoured. The figures are rev-vdW-DF2's. Its new cases are too few for a pass. Of 6 processes that grew the metal, it grew it in 3, but all of those are just old cases with one more dose. In 6 that grew an oxide or a nitride, it grew no metal, but nothing else either. For 7 precursors, its temperatures of decomposition were a mean 219 K from the published ones (42% of the absolute temperature; +162 K with its sign), or 120 K (23%; +40 K) if their carbon can become graphite, against 85 K for guessing their median. Many of the published ones are only upper bounds, and one is disputed. On the old cases, which are no test of the changes, it grew the metal in 19 of the 24 that did (RPBE in 4, and rev-vdW-DF2 in 2 if every adsorbate crowds every other), and wrongly in 3 of the 11 that didn't. It was off by 78 K (16%; +58 K) in 18 lowest reported temperatures of growth, against 47 K for guessing, and by 267 K (50%; +255 K) in 8 of decomposition, or 126 K (24%; +37 K) with graphite, against 86 K. Temperatures outside 50 to 650 °C count as those ends, and without graphite 9 of the 15 precursors didn't decompose below 650 °C. Most of the processes that grew the metal burn the ligands of Ru, Rh or Ir, and none confirms the model's growth from a chloride, or of a silicide or an aluminide. The model also missed our pass mark on published processes for Co, Cu, Ni, Pt, W and four nitrides, with no silicide or aluminide among them. They were listed beforehand, but the model was then changed after runs on closely related cycles, and a few weren't calculated. In rev-vdW-DF2 it grew the metal in 13 of 15 that did (7 if every adsorbate crowds every other, and 4 in RPBE), though two of those were only a Cu precursor's own decomposition. The count stayed at 13 until more of nitrogen's steps were added, which made it 14, but that came after these results had been seen, so the gain is no test. It grew the metal in just 2 of 12 more that had been set aside as poorer tests. It grew a conducting nitride in 2 of 10 that did, and only from 450 °C. Of 28 that gave an oxide, another nitride or nothing, it wrongly grew the conductor in 11 (4 with that crowding), and nothing in 14. With O₂ or O₃ as the only co-reactant, all 12 processes of Co, Cu, Ni and W really gave oxides, but it gave the metal in 7. It was off by a mean 122 K (23% of the absolute temperature; +89 K with its sign) in 11 lowest reported temperatures of growth, most of all on the nitrides, against 79 K for guessing their median. In 11 temperatures of decomposition, many only bounds and none on Cu or Ni, it was off by 264 K (51%; +264 K), or 135 K (26%; +84 K) with graphite, against 66 K. Those figures count as 650 °C the 2 that didn't grow below that, and the 7 that didn't decompose (1 with graphite)."], "members": [{"member": "Mo(110)", "note": "Up to 400 °C the film is etched as MoOCl3 in only some functionals (400 °C in RPBE), so that may be their error. Near or below the simulated amounts of O*, DFT's layers rebuild the face or react, so their saturation is unsure, and a real face may go on reacting.", "rev-vdW-DF2": 0.0, "r²SCAN+rVV10": 0.0, "optB88-vdW": 0.0, "RPBE": 0.0}, {"member": "Mo(111)", "note": "MoCl3 or MoO3 leaves as fast as its vapour pressure in the model allows at 325 and 650 °C in rev-vdW-DF2; 350 to 375 °C in r²SCAN+rVV10; 300 to 375 °C in RPBE. That rate is an upper bound, and the pressure can be several powers of ten off, so any etching, onset or end of growth there is unsure. At 325 °C in RPBE the cycles don't settle, but swing, and their mean is given. Such swings need the model's uniform layer, and may not be real. Near or below the simulated amounts of O*, DFT's layers rebuild the face or react, so their saturation is unsure, and a real face may go on reacting.", "rev-vdW-DF2": 0.0, "r²SCAN+rVV10": 0.0, "optB88-vdW": 0.0, "RPBE": 0.0}, {"member": "Mo(321)", "note": "In the model all sites are alike, and each fragment and top has the best place that was found, so on this face every site can act as the step's edge, and the terraces have no paths of their own. Up to 400 °C the film is etched as MoO3 in only some functionals (400 °C in RPBE), so that may be their error. At 400 °C that gas's vapour pressure is about 1e-13 Pa in rev-vdW-DF2, 1e-17 Pa in r²SCAN+rVV10, 1e-15 Pa in optB88-vdW and 1e-3 Pa in RPBE. Near or below the simulated amounts of O*, DFT's layers rebuild the face or react, so their saturation is unsure, and a real face may go on reacting.", "rev-vdW-DF2": 0.0, "r²SCAN+rVV10": 0.0, "optB88-vdW": 0.0, "RPBE": 0.0}], "agreement": {"margin": 25.0, "all methods but RPBE": {"on_each_member's_sign": {"agree": 0, "disagree": 0, "too_close_to_tell": 3}, "on_each_pair's_order": {"agree": 0, "disagree": 0, "too_close_to_tell": 3}}, "all methods": {"on_each_member's_sign": {"agree": 0, "disagree": 0, "too_close_to_tell": 3}, "on_each_pair's_order": {"agree": 0, "disagree": 0, "too_close_to_tell": 3}}, "r²SCAN+rVV10 against rev-vdW-DF2": {"on_each_member's_sign": {"agree": 0, "disagree": 0, "too_close_to_tell": 3}, "on_each_pair's_order": {"agree": 0, "disagree": 0, "too_close_to_tell": 3}, "mean_difference": 0.0, "mean_absolute_difference_as_percent_of_the_mean_size": null, "mean_absolute_difference_in_changes_between_members_as_percent_of_their_mean_size": null}, "optB88-vdW against rev-vdW-DF2": {"on_each_member's_sign": {"agree": 0, "disagree": 0, "too_close_to_tell": 3}, "on_each_pair's_order": {"agree": 0, "disagree": 0, "too_close_to_tell": 3}, "mean_difference": 0.0, "mean_absolute_difference_as_percent_of_the_mean_size": null, "mean_absolute_difference_in_changes_between_members_as_percent_of_their_mean_size": null}, "RPBE against rev-vdW-DF2": {"on_each_member's_sign": {"agree": 0, "disagree": 0, "too_close_to_tell": 3}, "on_each_pair's_order": {"agree": 0, "disagree": 0, "too_close_to_tell": 3}, "mean_difference": 0.0, "mean_absolute_difference_as_percent_of_the_mean_size": null, "mean_absolute_difference_in_changes_between_members_as_percent_of_their_mean_size": null}}}]}